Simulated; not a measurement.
{"series": "Adsorption of C2H4 on NHx-ended nitrides", "what_changes": "the nitride", "about": "These values are gathered from the members' own records, and the series may have further members that aren't given here. A pair of members is compared in the methods that have both. The methods disagree on it if two put it in opposite orders, each by more than any stated margin, and it's otherwise too close to tell if one is within that margin. Signs are counted likewise. A percentage is null where the mean size is within the margin. Agreement between methods doesn't show that they're right.", "quantities": [{"quantity": "adsorption energy, in eV", "methods_and_checks": ["Plane-wave PAW DFT, with one adsorbate in a periodic slab's cell. A learned potential proposed the poses, r²SCAN+rVV10 relaxed the best, and the other functionals took its lowest structure, which they relaxed again on metals and left as it was elsewhere, so another form may be lower in them. Each value is for the lowest structure found in which the adsorbate stays whole, counted from the clean slab and the free adsorbate, and is negative for binding. A member that reacted in every start, or in effect in its lowest structure, is missing. Reactions weren't searched for and no barrier was calculated, so a member with no remark on a lower product may be only metastable too. Members can also differ in their cell, as each one's coverage shows, and unlike surfaces in their slab's thickness and in how fully they're ended."], "members": [{"member": "AlN(0001), with NH₂ on three in four of the top Al atoms and NH₃ on the rest", "note": "1.0 per nm²; no bond to the surface; its class is unchecked against measurements", "r²SCAN+rVV10": -0.23, "rev-vdW-DF2": -0.2, "RPBE-D3": -0.23, "HSE06-D3": -0.23, "ωB97M-V": -0.23}, {"member": "β-Si₃N₄(0001) with 6.0 NH₂ and 6.0 NH per nm²", "note": "0.7 per nm²; no bond to the surface; its class is unchecked against measurements", "r²SCAN+rVV10": -0.23, "rev-vdW-DF2": -0.19, "RPBE-D3": -0.24, "HSE06-D3": -0.25, "ωB97M-V": -0.23}, {"member": "TiN(111), with a full layer of NH in the places of the next N", "note": "1.1 per nm²; no bond to the surface; its class is unchecked against measurements", "r²SCAN+rVV10": -0.22, "rev-vdW-DF2": -0.19, "vdW-DF2": -0.21}, {"member": "GaN(0001), with NH₂ on three in four of the top Ga atoms and NH₃ on the rest", "note": "1.0 per nm²; no bond to the surface; its class is unchecked against measurements", "r²SCAN+rVV10": -0.24, "rev-vdW-DF2": -0.2, "RPBE-D3": -0.22, "HSE06-D3": -0.24, "ωB97M-V": -0.25}, {"member": "θ-TaN(0001), with a full layer of NH in the places of the next N", "note": "1.1 per nm²; no bond to the surface; its class is unchecked against measurements", "r²SCAN+rVV10": -0.23, "rev-vdW-DF2": -0.19, "vdW-DF2": -0.21}], "agreement": {"margin": 0.05, "all methods": {"on_each_member's_sign": {"agree": 5, "disagree": 0}, "on_each_pair's_order": {"agree": 0, "disagree": 0, "too_close_to_tell": 10}}, "rev-vdW-DF2 against r²SCAN+rVV10": {"on_each_member's_sign": {"agree": 5, "disagree": 0}, "on_each_pair's_order": {"agree": 0, "disagree": 0, "too_close_to_tell": 10}, "mean_difference": 0.036, "mean_absolute_difference_as_percent_of_the_mean_size": 15.7, "mean_absolute_difference_in_changes_between_members_as_percent_of_their_mean_size": null}, "RPBE-D3 against r²SCAN+rVV10": {"on_each_member's_sign": {"agree": 3, "disagree": 0}, "on_each_pair's_order": {"agree": 0, "disagree": 0, "too_close_to_tell": 3}, "mean_difference": 0.00333, "mean_absolute_difference_as_percent_of_the_mean_size": 4.3, "mean_absolute_difference_in_changes_between_members_as_percent_of_their_mean_size": null}, "HSE06-D3 against r²SCAN+rVV10": {"on_each_member's_sign": {"agree": 3, "disagree": 0}, "on_each_pair's_order": {"agree": 0, "disagree": 0, "too_close_to_tell": 3}, "mean_difference": -0.00667, "mean_absolute_difference_as_percent_of_the_mean_size": 2.9, "mean_absolute_difference_in_changes_between_members_as_percent_of_their_mean_size": null}, "ωB97M-V against r²SCAN+rVV10": {"on_each_member's_sign": {"agree": 3, "disagree": 0}, "on_each_pair's_order": {"agree": 0, "disagree": 0, "too_close_to_tell": 3}, "mean_difference": -0.00333, "mean_absolute_difference_as_percent_of_the_mean_size": 1.4, "mean_absolute_difference_in_changes_between_members_as_percent_of_their_mean_size": null}, "vdW-DF2 against r²SCAN+rVV10": {"on_each_member's_sign": {"agree": 2, "disagree": 0}, "on_each_pair's_order": {"agree": 0, "disagree": 0, "too_close_to_tell": 1}, "mean_difference": 0.015, "mean_absolute_difference_as_percent_of_the_mean_size": 6.7, "mean_absolute_difference_in_changes_between_members_as_percent_of_their_mean_size": null}}}]}